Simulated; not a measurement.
{"formula": "Fr3PaS4", "space_group": "Cmmm", "property": "effective masses", "method": {"name": "r²SCAN+rVV10 without spin–orbit coupling or phonons, as the bare bands' conductivity masses, averaged over each edge's carriers at 300 K", "program": "The DFT code and BoltzTraP2 26.3.1"}, "notes": ["A carrier's mass is the harmonic mean over directions.", "The distance to the next band is the least at one k-point, among the states within 0.1 eV of the edge.", "Values are capped at 50 mₑ. A heavier mass is only rough, and the interpolation's noise can make it far too light.", "In reality an actinide's 5f bands are much changed by spin–orbit coupling and by correlation, which are left out, so the figures for any edge that is made of them are only a rough guide.", "Coordinates of k are in the reciprocal axes of the conventional cell.", "The remaining notes are on the crystal's structure and ground state.", "Nearly all the compounds of Fr from which the hull is built are copies of like elements' compounds, so a missing competing phase is likelier than usual.", "Few compounds of Pa have been made, so a missing competing phase is likelier than usual.", "The gap in r²SCAN+rVV10 is typically 20 to 30% too narrow, by our tests.", "With spin–orbit coupling a gap in r²SCAN+rVV10 is usually too narrow, so it needn't be nearer the real one than the gap without."], "caution": "Some of these results are doubtful; see the notes after them.", "structure": {"cell": {"a": 9.712, "b": 14.039, "c": 4.286}, "sites": [["Fr", "2a", 0, 0, 0], ["Fr", "4f", 0.25, 0.25, 0.5], ["Pa", "2b", 0.5, 0, 0], ["S", "4h", 0.3152, 0, 0.5], ["S", "4i", 0, 0.3203, 0]], "relaxed_in": "r²SCAN+rVV10", "starting_structure": "a guess, made by putting other elements into another crystal's structure, with its cell estimated from like compounds, by learned potentials and a fit to DFT's volumes"}, "values": {"electron_mass_mₑ": 5.4, "electron_masses_by_direction_mₑ": {"along c": 2.5, "along a": 7.1, "along b": "over 50"}, "electron_density_of_states_mass_mₑ": 9.0, "effective_density_of_conduction_states_at_300_K_per_cm3": 6.7e+20, "conduction_bottom_at": "zone-boundary point k = (0.5, 0.5, 0.5)", "distance_to_the_next_conduction_band_eV": 0.0, "hole_mass_mₑ": 1.1, "hole_masses_by_direction_mₑ": {"along b": 0.81, "along a": 1.3, "along c": 1.6}, "hole_density_of_states_mass_mₑ": 1.1, "effective_density_of_valence_states_at_300_K_per_cm3": 3.1e+19, "valence_top_at": "zone-boundary point k = (0, 0, 0.5)", "distance_to_the_next_valence_band_eV": 0.59}, "ground_state": {"method": "r²SCAN+rVV10", "program": "dft", "energy_above_hull_meV_per_atom": 0, "magnetic_order": "none"}, "notes_on_the_results": {"notes": ["Electrons, whose edge lies at the zone-boundary point k = (0.5, 0.5, 0.5): 2.46 mₑ along c, 7.06 along a and 390 along b, with a harmonic mean of 5.45. Their density-of-states mass, with all bands and valleys, is 8.97 mₑ. At the edge's own wavevector, the next band lies 0.02 eV higher. Among the states within 0.1 eV of the edge, that vertical distance falls to zero.", "HSE06 puts the conduction bottom at Γ, so the electrons' masses may differ from these."], "on_the_method": {"known_error": "We have no test on bands as narrow as its electrons', whose masses depend strongly on the functional, and whose real carriers often hop as small polarons."}}, "run_times": {"this_property": ["r²SCAN+rVV10 single point with band energies (8 atoms, 32 k-points, bands at 36 k-points): 48 s on 4 vCPUs (Intel Xeon).", "r²SCAN+rVV10 single point with band energies, 4 runs (8 atoms, 32 k-points): from 10 s (bands at 224 k-points) to 25 s (bands at 255 k-points) on 16 vCPUs, summing to 61 s.", "BoltzTraP2, band interpolation and Boltzmann transport (8 atoms, 5 bands, 483 irreducible k-points): 4 s on 4 vCPUs (Intel Xeon).", "Together these used 20 vCPU-minutes."]}}